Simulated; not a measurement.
{"formula": "SrBi2HfO6", "space_group": "R3", "property": "effective masses", "method": {"name": "r²SCAN without spin–orbit coupling or phonons, as the bare bands' conductivity masses, averaged over each edge's carriers at 300 K", "program": "The DFT code and BoltzTraP2 26.3.1"}, "notes": ["A carrier's mass is the harmonic mean over directions.", "The distance to the next band is the least at one k-point, among the states within 0.1 eV of the edge.", "Spin–orbit coupling on its heavy atoms can change the masses markedly.", "Coordinates of k are in the reciprocal axes of the conventional cell.", "The remaining notes are on the crystal's structure and ground state.", "With spin–orbit coupling a gap in r²SCAN is usually too narrow, so it needn't be nearer the real one than the gap without."], "caution": "Some of these results are doubtful; see the notes after them.", "structure": {"cell": {"a": 6.015, "c": 15.066}, "sites": [["Bi", "3a", 0, 0, 0], ["Bi", "3a", 0, 0, 0.4995], ["Sr", "3a", 0, 0, 0.7211], ["Hf", "3a", 0, 0, 0.2084], ["O", "9b", 0.0742, 0.4116, 0.7722], ["O", "9b", 0.0733, 0.7348, 0.2654]], "relaxed_in": "r²SCAN", "starting_structure": "a guess, made by putting other elements into a known structure and scaling its cell"}, "values": {"electron_mass_mₑ": 0.99, "electron_masses_by_direction_mₑ": {"in the ab plane": 1.2, "along c": 0.74}, "electron_density_of_states_mass_mₑ": 2.7, "effective_density_of_conduction_states_at_300_K_per_cm3": 1.1e+20, "conduction_bottom_at": "zone-boundary point k = (0, 0.5, 1)", "distance_to_the_next_conduction_band_eV": 0.46, "hole_mass_mₑ": 6.2, "hole_masses_by_direction_mₑ": {"in the ab plane": 4.8, "along c": 15}, "hole_density_of_states_mass_mₑ": 14, "effective_density_of_valence_states_at_300_K_per_cm3": 1.4e+21, "valence_top_at": "near k = (0.65, −0.41, 0.61)", "distance_to_the_next_valence_band_eV": 0.25}, "ground_state": {"method": "r²SCAN", "program": "dft", "energy_above_hull_meV_per_atom": 103, "magnetic_order": "none"}, "notes_on_the_results": {"notes": ["The remaining notes are on the crystal's structure and ground state.", "The crystal's relaxation moved far from the starting structure.", "Without spin–orbit coupling, a wide gap in r²SCAN of an oxide of Bi is typically within about 10% of the measured edge of absorption."], "on_the_method": {"known_error": "We have no test on bands as narrow as its holes', whose masses depend strongly on the functional, and whose real carriers often hop as small polarons."}}, "run_times": {"this_property": ["r²SCAN single point with band energies, 2 runs (10 atoms, 4×4×4 k-mesh): 9 s (bands at 1 k-point) and 18 s (bands at 60 k-points) on 4 vCPUs (AMD EPYC).", "r²SCAN single point with band energies, 4 runs (10 atoms, 4×4×4 k-mesh): from 12 s (bands at 281 k-points) to 19 s (bands at 320 k-points) on 16 vCPUs (AMD EPYC), summing to 60 s.", "BoltzTraP2, band interpolation and Boltzmann transport (10 atoms, 4 bands, 565 irreducible k-points): 8 s on 4 vCPUs (AMD EPYC).", "Together these used 18 vCPU-minutes."]}}